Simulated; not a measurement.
{"reaction": "Ir(acac)(CO)2 + CH3OH → IrH(CH3O)(acac)(CO)2", "what": "Oxidative addition in the gas: the metal inserts into the O–H bond of CH3OH.", "abbreviations": {"acac": "acetylacetonate, C5H7O2"}, "about": "One reaction of two uncharged molecules in the gas. The first is a precursor for atomic layer or chemical vapour deposition, a fragment of one or the product of its earlier exchanges, and the other a co-reactant, etchant, by-product or radical that it may meet. Such reactions run where doses overlap, and are only analogues of those on a surface. The reaction was listed by rule, so the same pair may react faster in another way, and its molecules may never have been made. Each is taken as a monomer, though some, such as BH3 and many of Al's, dimerise. Formulas show which atoms are joined, and no multiple bonds.", "method": {"program": "PySCF 2.15.1, in Gaussian basis sets with density fitting. Elements beyond Kr have scalar-relativistic core potentials, and lighter ones no relativity.", "search": "The learned potential OrbMol-v2 searched each molecule's shapes, conformers and spins. It sought the path from random guesses with the bonds half made, and by drawing the free molecules together, and followed each saddle down on both sides. Isomers of one complex are taken to interconvert freely.", "structures": "The lowest few forms of each molecule and the lowest path's saddles were relaxed in ωB97X-D3(BJ), in def2-TZVP with def2-SVP on C and H. So were that path's intermediates, and the reactants' complex and the deepest one where the potential binds them by over 34 kJ/mol, in one whole spin. That functional also gave the harmonic vibrations (by finite differences), the dipoles, the Mayer bond orders and the Hirshfeld charges, whose free atoms are spherical, spin-restricted Hartree–Fock ones.", "energies": "Single points on those structures in def2-TZVPD, with no counterpoise correction. ωB97M-V is the main method, and each molecule has the spin that is lowest in it. Open shells are unrestricted, and so is a singlet saddle, pair's complex or molecule with a partly filled d shell, where ωB97X-D3(BJ) finds that lower. Those states were tested for stability only in that functional, from which the others start. The d⁰ molecules of Cr, Ru and Os were tested too, unless a doubt says otherwise, but are taken as open shells only where all four functionals prefer that by 8 kJ/mol or more, since exact exchange favours it. Other singlet molecules are restricted and untested. r²SCAN has no exact exchange, and usually puts barriers too low. Spin–orbit coupling is left out, but for the levels of free O, OH and halogen atoms, which are from separate first-order PBE0 runs in our DFT code.", "thermal_terms": "Ideal gases at 1 bar, of rigid rotors with unscaled harmonic vibrations, each in one conformer. The entropy of modes under about 100 cm⁻¹ is damped by Grimme's formula. All the methods share these terms.", "rates": "Transition-state theory from the free reactants over each saddle, with Eckart's tunnelling. That is in series with their meeting, as hard spheres 5 Å across, and with the products' parting, by detailed balance with such a meeting (or for a single product, with its falling apart at kT/h). They're forward rates, in the limit of high pressure, with any complex in a steady state. An error of 10 kJ/mol changes one eightfold at 300 °C. The shared entropies' error can be tenfold too, and isn't in the spread."}, "known_errors": ["Against measurements on small molecules, ωB97M-V missed three of our five marks. Its reaction enthalpies are off by 7 kJ/mol on average (8%) in 27 cases with no transition metal, which passed, and by 20 (24%) in 14 with one, which missed. Its 16 rates of abstraction are off threefold on average, which passed. Its 12 other rates are off twentyfold, and their changes between like cases by 106%, which missed. The worst are its only two of transition metals: Ti(NMe2)4 with NH3 is ten million times too slow, for no known reason, and Fe(CO)4 with H2, which changes spin, 20,000 times too fast. Its 20 activation energies are off by 7 kJ/mol (42%), which missed. In that order CCSD(T), which lacks that Ti case, is off by 6%, 16%, elevenfold, eightfold and 21%. Four more cases have no calculated rate. Nearly all the rates are of silanes and germanes, and none is of Mo, W, Ru, Rh or Ir, nor of an exchange between centres, a silylation, an addition to an oxo or a transfer of O.", "In 47 random cases with a rate, most of them small, a separate search from other random starts gave one over ten times higher in 1 (2%), by 300,000 times, and over ten times lower in 2.", "DFT refines only the potential's lowest saddle for a stage, unless that fails. "], "molecules": {"Ir(acac)(CO)2": {"spin": "singlet", "charges_e": ["Ir +0.09"], "dipole_D": 4.24, "symmetry_number": 2}, "CH3OH": {"spin": "singlet", "reacting_bonds": ["O–H 0.96 Å, order 0.98"], "charges_e": ["O -0.26"], "dipole_D": 1.78, "symmetry_number": 1}, "IrH(CH3O)(acac)(CO)2": {"spin": "singlet", "reacting_bonds": ["Ir–O 1.99 Å, order 0.68", "Ir–H 1.57 Å, order 0.88"], "charges_e": ["Ir +0.29"], "dipole_D": 2.27, "symmetry_number": 1}}, "the_parted_bond_in_the_product": "O–H 2.59 Å, order 0.00", "reaction_enthalpy_at_298_K_kJ_mol": {"ωB97M-V": 33.9, "PW6B95-D3(BJ)": 47.7, "PBE0-D3(BJ)": 40.8, "r²SCAN-D4": 18.4, "range": "29.3 kJ/mol, 83% of their mean size", "signs": "agree"}, "of_which_zero_point_kJ_mol": -0.2, "reaction_entropy_at_298_K_J_mol_K": -165.1, "ωB97M-V_reaction_free_energy_at_1_bar_kJ_mol": {"100 °C": 96.1, "200 °C": 113.3, "300 °C": 130.3, "400 °C": 147.3}, "paths": [{"whole_spin": "singlet", "tries": 240, "path": "The lowest found. A lower one may exist.", "stages": [{"saddle_between": "the reactants' complex and the product, by descents on the potential, whose saddle is like this one", "imaginary_mode_cm-1": "1382i", "enthalpy_over_the_free_reactants_at_298_K_kJ_mol": {"ωB97M-V": 170.0, "PW6B95-D3(BJ)": 178.0, "PBE0-D3(BJ)": 166.7, "r²SCAN-D4": 142.0, "range": "36.0 kJ/mol, 22% of their mean size", "signs": "agree"}, "of_which_zero_point_kJ_mol": -8.6, "entropy_at_298_K_J_mol_K": -155.6, "parting": ["O–H 1.37 Å, order 0.35"], "forming": ["Ir–O 2.10 Å, order 0.48", "Ir–H 1.65 Å, order 0.60"], "charge_on_the_first_reactants_atoms_e": 0.08, "structure_Å": "Ir 0.00 0.00 0.00; C -0.52 -4.13 1.19; H -1.23 -4.41 0.39; H 0.48 -4.44 0.86; H -0.78 -4.66 2.12; C -0.53 -2.63 1.35; O -0.30 -2.01 0.25; C -0.77 -2.08 2.61; H -0.95 -2.79 3.42; C -0.85 -0.70 2.94; C -1.17 -0.32 4.37; H -0.36 0.33 4.75; H -2.09 0.28 4.37; H -1.29 -1.19 5.03; O -0.68 0.25 2.14; C -1.42 0.05 -1.21; O -2.26 0.04 -1.98; C 0.37 1.79 -0.34; O 0.58 2.90 -0.54; C 2.81 0.53 1.02; H 2.40 1.15 1.84; H 3.76 0.08 1.36; H 3.04 1.20 0.17; O 1.92 -0.51 0.67; H 1.47 -0.43 -0.62"}]}], "rates": {"°C": [100, 200, 300, 400], "log10_rate_constant_cm3_per_molecule_and_s": {"ωB97M-V": [-37.7, -32.9, -29.6, -27.3], "PW6B95-D3(BJ)": [-38.9, -33.8, -30.3, -27.9], "PBE0-D3(BJ)": [-37.3, -32.5, -29.3, -27.0], "r²SCAN-D4": [-33.8, -29.8, -27.1, -25.1], "range": [5.1, 4.0, 3.2, 2.8]}, "ωB97M-V_log10_chance_per_collision": [-28.3, -23.5, -20.3, -18.0], "ωB97M-V_limited_at_300_°C_by": "a saddle", "ωB97M-V_tunnelling_factor_at_the_highest_saddle": [4.7, 2.4, 1.7, 1.5]}, "doubts": ["A single product has to lose its energy in collisions, so at a reactor's low pressure the rate can be far lower, or the product may fall apart in another way."], "run_times": ["search over shapes, conformers and spins, with the learned potential OrbMol-v2, 2 runs (6 to 19 atoms): 12 to 107 s each on 4 vCPUs (AMD EPYC).", "ωB97X-D3(BJ) relaxations and vibrations, and single points in four functionals, in PySCF, 2 runs (19 to 25 atoms): 1,615 to 5,622 s each on 16 vCPUs (AMD EPYC).", "ωB97X-D3(BJ) relaxations and vibrations, and single points in four functionals, in PySCF (6 atoms): 31 s on 4 vCPUs (AMD EPYC).", "search over shapes, conformers and spins, with the learned potential OrbMol-v2 (25 atoms): 279 s on 16 vCPUs (AMD EPYC).", "search for a reaction's path, with the learned potential OrbMol-v2, 3 runs (25 atoms): 537 to 1,313 s each on 16 vCPUs (AMD EPYC, Intel Xeon).", "ωB97X-D3(BJ) saddle search and vibrations, and single points in four functionals, in PySCF (25 atoms): 3,074 s on 16 vCPUs (Intel Xeon)."]}